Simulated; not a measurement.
{"material": "P-3m1 Ti₂O(0001) on Fm-3m ZrO₂(110)", "family": "metals on semiconductors and insulators", "design": {"substrate": "ZrO2 Fm-3m", "film": "Ti2O", "fit": 1}, "method": "One abrupt interface between two stoichiometric slabs in vacuum, at 0 K, with the film strained to the substrate. Indices are on the axes of each space group's standard setting. Each crystal was relaxed beforehand in r²SCAN+rVV10 in VASP. The learned potential PET-MAD ranked its faces and endings, and with D3 chose the arrangement, and but for magnetic metals and some other magnets set the film's thinning and inner displacements and each slab's far face, which DFT holds as they are. r²SCAN+rVV10 in our DFT code (PAW, 480 eV, dipole correction) relaxed up to 6 Å on each side of the interface, and the same atoms of each slab alone, for up to three pairs of endings. The values are those of the pair with the highest work of separation less the cost of its two cuts, which is the potential's less what the bare slabs gain in DFT. Band edges are those of the unstrained bulk crystals in HSE06, plus any spin–orbit shift from r²SCAN in VASP, lined up by the atoms' potentials in each slab's middle, and followed to the interface along any field there.", "check_against_measurements": {"summary": "The barriers were compared with published measurements on 249 pairs, whatever face was measured and with a pair's two barriers related by its measured gap, and were 0.45 eV off for electrons and 0.53 for holes (root mean square), with the largest misses on wide gaps. Their differences between two substrates under one metal beat predicting none, though for electrons only narrowly without the gaps of over 5 eV, but those between two metals on one substrate didn't: they were 0.44 eV off against 0.38, though 70% of those measured at 0.2 eV or more had the right sign. The works were compared with those of 62 pairs, mostly from liquid drops on ceramics or glass and then raised by 28% (the median by which the solid metals' calculated surface energies exceed their liquids' measured surface tensions), and were 0.76 J/m² too high on average, most of all on nitrides, SiC and diamond, and their differences were worse than predicting none (1.04 against 0.54 J/m²). The dipole is unchecked. Where two metals' barriers were calculated to differ by 0.65 eV or more, the measured difference was typically a third of that, so a ranking of metals is the calculation's, and may not hold in real contacts. The 25 electron barriers that were calculated at 0.6 eV or less, with 1.5 eV or more for holes, were 0.5 eV too low on average. About a fifth of the library was added after this comparison: most of its magnets, ordered alloys and semimetals, every crystal of over 24 atoms, and those with Pr, Nd or a noble gas. Eleven electron barriers with those metals, seven of them Cr's, were then 0.77 eV off, or 0.43 without Cr on BN, which was 2.2 eV too low. Three more were stopped unfinished.", "properties": {"electron barrier": {"bar": "missed, with an error in a change of substrate of 0.63 eV, against a bar of 0.40 and 1.31 for predicting no change", "least_change_taken_as_resolved": "0.65 eV"}, "hole barrier": {"bar": "missed, with an error in a change of substrate of 0.80 eV, against a bar of 0.40 and 1.71 for predicting no change", "least_change_taken_as_resolved": "0.8 eV"}}, "failed": {"a barrier's change between two metals on one substrate": "an error of 0.44 eV, against a bar of 0.40 and 0.38 for predicting no change", "work of separation": "an error in a change of 1.04 J/m², against a bar of 0.45 and 0.54 for predicting no change"}}, "known_limit": "Against measurements of liquid metals on crystals with a gap, this method's works of separation did worse than predicting no change. They are those of ideal, clean faces, and can be many times the measured ones, above all on diamond, SiC and nitrides. Our DFT code often warns that a k-mesh, which is shifted off Γ, lacks the crystal's symmetry. For 107 bulk crystals with that warning, the HSE06 gaps were within 0.1 eV of VASP's. Its effect on the slabs is untested.", "warnings": ["Nothing tests how far the two crystals would react in time, or whether this interface could be grown. Other faces, endings or oxygen contents can give very different values."], "caution": "Some of these results are doubtful; see the notes after them.", "substrate": {"formula": "ZrO2", "space_group": "Fm-3m", "lattice_lengths_A": [5.081, 5.081, 5.081], "face": "(110)", "cells_in_the_ending": 1, "outer_planes_before_relaxing": "ZrO₂, ZrO₂ at 1.8 Å", "on_the_relaxed_bare_face": "each element's outermost atom lies at a depth of 0.0 Å for O and 0.3 Å for Zr", "hse06_gap_eV": 5.0, "r2scan_rvv10_gap_without_spin_orbit_coupling_eV": 3.89, "spin_orbit_coupling_included": true, "bare_ionisation_energy_eV": 6.53, "bare_electron_affinity_eV": 1.54}, "film": {"formula": "Ti2O", "space_group": "P-3m1", "lattice_lengths_A": [2.948, 2.948, 4.814], "face": "(0001)", "cells_in_the_ending": 1, "outer_planes_before_relaxing": "Ti, Ti at 2.2 Å", "on_the_relaxed_bare_face": "each element's outermost atom lies at a depth of 0.0 Å for Ti and 3.5 Å for O", "note": "The lattice lengths are the unstrained crystal's, and the bare levels the strained film's.", "bare_work_function_eV": 4.76}, "fit": "10 cells of Ti₂O(0001) on 4 of ZrO₂(110), with [1-100] along [001], in 73.0 Å² and 222 atoms; the film is strained by −0.5% and −2.5% in the plane and +1.1% along its normal", "values": {"electron_barrier_eV": 0.58, "hole_barrier_eV": 4.41, "work_of_separation_J_per_m2": 2.75, "shortest_distance_across_A": 2.03, "interface_dipole_eV": 2.64}, "standard_errors": {}, "definitions": {"electron_barrier_eV": "The substrate's conduction edge less the Fermi level.", "hole_barrier_eV": "The Fermi level less the substrate's valence edge.", "work_of_separation_J_per_m2": "The energy to part the interface into two relaxed slabs, with the film still strained.", "shortest_distance_across_A": "The shortest distance between an atom of the substrate and one of the film.", "interface_dipole_eV": "How far joining raises the film's levels against the substrate's, from where a common vacuum level puts them."}, "search": ["the learned potential PET-MAD, with D3's dispersion, relaxed 32 placings of 2 pairs of endings, and has a work of separation of 3.36 J/m² for this one", "ZrO₂ ends, before relaxing and in one cell of its face, in ZrO₂, ZrO₂ at 1.8 Å", "Ti₂O ends, before relaxing and in one cell of its face, in Ti, Ti at 2.2 Å"], "other_endings": [], "bonding": "shortest distance across 2.03 Å (Ti–O, the film's atom first); contacts within 1.17 times their covalent radii and 0.7 Å of both atoms' shortest: Ti–O 21.9 per nm² at 2.03–2.50 Å, Ti–Zr 2.7 per nm² at 2.72–2.73 Å", "structure": {"cell_A": [[0.0, 5.081, 0.0], [-14.37, 0.0, 0.0], [0.0, 0.0, 48.0]], "symbols": "Zr O O Zr O O Zr O O Zr O O Zr O O Zr O O Zr O O Zr O O Zr O O Zr O O Zr O O Zr O O Zr O O Zr O O Zr O O Zr O O Zr O O Zr O O Zr O O Zr O O Zr O O Zr O O Zr O O Zr O O Zr O O Zr O O Zr O O Zr O O Zr O O Zr O O Zr O O Zr O O Zr O O Zr O O Zr O O Zr O O Zr O O Zr O O Zr O O Zr O O Zr O O Zr O O Zr O O Zr O O O Ti Ti O Ti Ti O Ti Ti O Ti Ti O Ti Ti O Ti Ti O Ti Ti O Ti Ti O Ti Ti O Ti Ti O Ti Ti O Ti Ti O Ti Ti O Ti Ti O Ti Ti O Ti Ti O Ti Ti O Ti Ti O Ti Ti O Ti Ti O Ti Ti O Ti Ti O Ti Ti O Ti Ti O Ti Ti O Ti Ti O Ti Ti O Ti Ti O Ti Ti O Ti Ti", "substrate_atoms": 132, "positions_from_the_learned_potential_A": [[-10.78, 5.08, 7.6], [-8.98, 1.23, 7.34], [-8.98, 3.86, 7.33], [-8.98, 2.54, 8.99], [-10.78, 3.8, 9.17], [-10.78, 1.27, 9.17], [-10.78, 0.0, 11.04], [-8.98, 1.27, 10.97], [-8.98, 3.82, 10.97], [-8.98, 2.54, 12.75], [-10.78, 3.81, 12.75], [-10.78, 1.27, 12.75], [-10.78, 0.0, 14.55], [-8.98, 1.27, 14.55], [-8.98, 3.81, 14.55], [-8.98, 2.54, 16.35], [-10.78, 3.81, 16.35], [-10.78, 1.27, 16.35], [-10.78, 0.0, 18.14], [-8.98, 1.27, 18.14], [-8.98, 3.81, 18.14], [-8.98, 2.54, 19.94], [-10.78, 3.81, 19.94], [-10.78, 1.27, 19.94], [-10.8, 5.08, 21.63], [-8.98, 1.2, 21.82], [-8.98, 3.76, 21.67], [-8.98, 2.61, 23.43], [-10.73, 3.87, 23.39], [-10.76, 1.4, 23.83], [-10.66, 4.9, 25.24], [-8.96, 0.89, 26.31], [-8.97, 3.58, 25.35], [-7.18, 5.08, 7.6], [-5.39, 1.23, 7.34], [-5.39, 3.86, 7.33], [-5.39, 2.54, 8.99], [-7.18, 3.8, 9.17], [-7.18, 1.27, 9.17], [-7.19, 0.0, 11.04], [-5.39, 1.27, 10.97], [-5.39, 3.82, 10.97], [-5.39, 2.54, 12.75], [-7.19, 3.81, 12.75], [-7.19, 1.27, 12.75], [-7.19, 0.0, 14.55], [-5.39, 1.27, 14.55], [-5.39, 3.81, 14.55], [-5.39, 2.54, 16.35], [-7.19, 3.81, 16.35], [-7.19, 1.27, 16.35], [-7.19, 0.0, 18.14], [-5.39, 1.27, 18.14], [-5.39, 3.81, 18.14], [-5.39, 2.54, 19.94], [-7.19, 3.81, 19.94], [-7.19, 1.27, 19.94], [-7.17, 5.08, 21.62], [-5.48, 1.29, 21.73], [-5.32, 3.82, 21.8], [-5.42, 2.61, 23.53], [-7.24, 3.89, 23.39], [-7.2, 1.42, 23.83], [-7.29, 4.91, 25.24], [-5.92, 0.99, 26.4], [-5.51, 3.75, 25.32], [-3.59, 5.08, 7.6], [-1.8, 1.23, 7.34], [-1.8, 3.86, 7.33], [-1.79, 2.54, 8.99], [-3.59, 3.8, 9.17], [-3.59, 1.27, 9.17], [-3.59, 0.0, 11.04], [-1.8, 1.27, 10.97], [-1.8, 3.82, 10.97], [-1.8, 2.54, 12.75], [-3.59, 3.81, 12.75], [-3.59, 1.27, 12.75], [-3.59, 0.0, 14.55], [-1.8, 1.27, 14.55], [-1.8, 3.81, 14.55], [-1.8, 2.54, 16.35], [-3.59, 3.81, 16.35], [-3.59, 1.27, 16.35], [-3.59, 0.0, 18.14], [-1.8, 1.27, 18.14], [-1.8, 3.81, 18.14], [-1.8, 2.54, 19.94], [-3.59, 3.81, 19.94], [-3.59, 1.27, 19.94], [-3.6, 5.05, 21.7], [-1.79, 1.27, 21.91], [-1.8, 3.86, 21.69], [-1.84, 2.43, 23.57], [-3.44, 3.67, 23.62], [-3.98, 1.12, 23.7], [-3.64, 4.96, 25.41], [-1.79, 1.16, 25.17], [-1.82, 3.87, 26.22], [-14.37, 5.08, 7.6], [-12.57, 1.23, 7.34], [-12.57, 3.86, 7.33], [-12.57, 2.54, 8.99], [-14.37, 3.8, 9.17], [-14.37, 1.27, 9.17], [-0.0, 0.0, 11.04], [-12.57, 1.27, 10.97], [-12.57, 3.82, 10.97], [-12.57, 2.54, 12.75], [0.0, 3.81, 12.75], [0.0, 1.27, 12.75], [0.0, 0.0, 14.55], [-12.57, 1.27, 14.55], [-12.57, 3.81, 14.55], [-12.57, 2.54, 16.35], [0.0, 3.81, 16.35], [0.0, 1.27, 16.35], [0.0, 0.0, 18.14], [-12.57, 1.27, 18.14], [-12.57, 3.81, 18.14], [-12.57, 2.54, 19.94], [0.0, 3.81, 19.94], [0.0, 1.27, 19.94], [-14.36, 5.05, 21.7], [-12.49, 1.29, 21.72], [-12.65, 3.82, 21.82], [-12.55, 2.59, 23.54], [-0.17, 3.57, 23.64], [-13.93, 1.02, 23.71], [-14.37, 4.9, 25.39], [-11.96, 1.02, 26.43], [-12.45, 3.76, 25.33], [-6.09, 1.05, 40.67], [-6.09, 2.73, 39.76], [-7.52, 1.85, 37.41], [-6.09, 1.0, 36.12], [-6.09, 2.7, 34.8], [-7.54, 1.82, 32.54], [-6.12, 0.99, 31.23], [-6.06, 2.65, 29.89], [-7.49, 1.73, 27.6], [-8.96, 1.05, 40.67], [-8.96, 2.73, 39.76], [-10.4, 1.85, 37.41], [-8.96, 1.0, 36.12], [-8.96, 2.7, 34.8], [-10.38, 1.82, 32.54], [-8.96, 0.96, 31.19], [-8.96, 2.63, 29.87], [-10.42, 1.73, 27.61], [-7.53, 3.59, 40.67], [-7.53, 0.19, 39.76], [-8.96, 4.39, 37.41], [-7.52, 3.54, 36.12], [-7.52, 0.16, 34.8], [-8.96, 4.36, 32.53], [-7.53, 3.5, 31.2], [-7.51, 0.1, 29.89], [-8.96, 4.29, 27.64], [-11.84, 1.05, 40.67], [-11.84, 2.73, 39.76], [-13.27, 1.85, 37.41], [-11.84, 1.0, 36.12], [-11.84, 2.7, 34.8], [-13.25, 1.83, 32.57], [-11.8, 0.99, 31.23], [-11.85, 2.65, 29.88], [-13.36, 1.73, 27.67], [-10.4, 3.59, 40.67], [-10.4, 0.19, 39.76], [-11.84, 4.39, 37.41], [-10.4, 3.54, 36.12], [-10.4, 0.16, 34.8], [-11.82, 4.36, 32.55], [-10.39, 3.5, 31.2], [-10.41, 0.1, 29.88], [-12.1, 4.36, 27.64], [-0.34, 1.05, 40.67], [-0.34, 2.73, 39.76], [-1.78, 1.85, 37.41], [-0.34, 1.0, 36.12], [-0.34, 2.7, 34.8], [-1.77, 1.83, 32.59], [-0.32, 1.01, 31.31], [-0.37, 2.64, 29.93], [-1.78, 1.97, 27.06], [-13.27, 3.59, 40.67], [-13.27, 0.19, 39.76], [-0.34, 4.39, 37.41], [-13.27, 3.54, 36.12], [-13.27, 0.16, 34.8], [-0.33, 4.36, 32.58], [-13.27, 3.49, 31.25], [-13.27, 0.13, 30.02], [-0.47, 4.45, 27.98], [-3.22, 1.05, 40.67], [-3.22, 2.73, 39.76], [-4.65, 1.85, 37.41], [-3.21, 1.0, 36.12], [-3.21, 2.7, 34.8], [-4.67, 1.82, 32.58], [-3.23, 1.01, 31.31], [-3.17, 2.64, 29.95], [-4.56, 1.72, 27.69], [-1.78, 3.59, 40.67], [-1.78, 0.19, 39.76], [-3.21, 4.39, 37.41], [-1.78, 3.54, 36.12], [-1.78, 0.16, 34.8], [-3.22, 4.36, 32.58], [-1.77, 3.51, 31.29], [-1.78, 0.17, 30.1], [-3.09, 4.43, 27.98], [-4.65, 3.59, 40.67], [-4.65, 0.19, 39.76], [-6.09, 4.39, 37.41], [-4.65, 3.54, 36.12], [-4.65, 0.16, 34.8], [-6.11, 4.36, 32.55], [-4.65, 3.49, 31.25], [-4.65, 0.12, 30.03], [-5.83, 4.35, 27.64]], "relaxed_positions_A": [[-10.78, 5.08, 7.6], [-8.98, 1.23, 7.34], [-8.98, 3.86, 7.33], [-8.98, 2.54, 8.99], [-10.78, 3.8, 9.17], [-10.78, 1.27, 9.17], [-10.78, 0.0, 11.04], [-8.98, 1.27, 10.97], [-8.98, 3.82, 10.97], [-8.98, 2.54, 12.75], [-10.78, 3.81, 12.75], [-10.78, 1.27, 12.75], [-10.78, 0.0, 14.55], [-8.98, 1.27, 14.55], [-8.98, 3.81, 14.55], [-8.98, 2.54, 16.35], [-10.78, 3.81, 16.35], [-10.78, 1.27, 16.35], [-10.78, 0.0, 18.14], [-8.98, 1.27, 18.14], [-8.98, 3.81, 18.14], [-8.98, 2.54, 19.94], [-10.78, 3.81, 19.94], [-10.78, 1.27, 19.94], [-10.75, 5.07, 21.73], [-8.98, 1.26, 21.77], [-8.98, 3.82, 21.61], [-8.98, 2.44, 23.53], [-10.69, 3.72, 23.37], [-10.96, 1.26, 23.72], [-10.54, 4.86, 25.19], [-8.97, 0.8, 26.42], [-8.98, 3.39, 25.44], [-7.18, 5.08, 7.6], [-5.39, 1.23, 7.34], [-5.39, 3.86, 7.33], [-5.39, 2.54, 8.99], [-7.18, 3.8, 9.17], [-7.18, 1.27, 9.17], [-7.19, 0.0, 11.04], [-5.39, 1.27, 10.97], [-5.39, 3.82, 10.97], [-5.39, 2.54, 12.75], [-7.19, 3.81, 12.75], [-7.19, 1.27, 12.75], [-7.19, 0.0, 14.55], [-5.39, 1.27, 14.55], [-5.39, 3.81, 14.55], [-5.39, 2.54, 16.35], [-7.19, 3.81, 16.35], [-7.19, 1.27, 16.35], [-7.19, 0.0, 18.14], [-5.39, 1.27, 18.14], [-5.39, 3.81, 18.14], [-5.39, 2.54, 19.94], [-7.19, 3.81, 19.94], [-7.19, 1.27, 19.94], [-7.22, 5.07, 21.73], [-5.43, 1.3, 21.66], [-5.31, 3.85, 21.82], [-5.39, 2.59, 23.5], [-7.27, 3.72, 23.36], [-7.0, 1.26, 23.72], [-7.41, 4.86, 25.18], [-5.97, 0.91, 26.43], [-5.53, 3.76, 25.22], [-3.59, 5.08, 7.6], [-1.8, 1.23, 7.34], [-1.8, 3.86, 7.33], [-1.79, 2.54, 8.99], [-3.59, 3.8, 9.17], [-3.59, 1.27, 9.17], [-3.59, 0.0, 11.04], [-1.8, 1.27, 10.97], [-1.8, 3.82, 10.97], [-1.8, 2.54, 12.75], [-3.59, 3.81, 12.75], [-3.59, 1.27, 12.75], [-3.59, 0.0, 14.55], [-1.8, 1.27, 14.55], [-1.8, 3.81, 14.55], [-1.8, 2.54, 16.35], [-3.59, 3.81, 16.35], [-3.59, 1.27, 16.35], [-3.59, 0.0, 18.14], [-1.8, 1.27, 18.14], [-1.8, 3.81, 18.14], [-1.8, 2.54, 19.94], [-3.59, 3.81, 19.94], [-3.59, 1.27, 19.94], [-3.6, 5.06, 21.75], [-1.8, 1.31, 21.88], [-1.8, 3.89, 21.63], [-1.8, 2.36, 23.6], [-3.36, 3.66, 23.63], [-3.92, 1.09, 23.65], [-3.7, 4.92, 25.4], [-1.8, 1.05, 25.18], [-1.78, 3.81, 26.38], [-14.37, 5.08, 7.6], [-12.57, 1.23, 7.34], [-12.57, 3.86, 7.33], [-12.57, 2.54, 8.99], [-14.37, 3.8, 9.17], [-14.37, 1.27, 9.17], [-0.0, 0.0, 11.04], [-12.57, 1.27, 10.97], [-12.57, 3.82, 10.97], [-12.57, 2.54, 12.75], [0.0, 3.81, 12.75], [0.0, 1.27, 12.75], [0.0, 0.0, 14.55], [-12.57, 1.27, 14.55], [-12.57, 3.81, 14.55], [-12.57, 2.54, 16.35], [0.0, 3.81, 16.35], [0.0, 1.27, 16.35], [0.0, 0.0, 18.14], [-12.57, 1.27, 18.14], [-12.57, 3.81, 18.14], [-12.57, 2.54, 19.94], [0.0, 3.81, 19.94], [0.0, 1.27, 19.94], [-14.37, 5.06, 21.75], [-12.53, 1.3, 21.66], [-12.65, 3.84, 21.82], [-12.57, 2.59, 23.51], [-0.23, 3.65, 23.62], [-14.05, 1.09, 23.65], [-14.28, 4.91, 25.39], [-11.95, 0.92, 26.45], [-12.44, 3.78, 25.21], [-6.09, 0.91, 40.69], [-6.09, 2.58, 39.78], [-7.53, 1.71, 37.43], [-6.09, 0.86, 36.14], [-6.09, 2.56, 34.82], [-7.53, 1.68, 32.57], [-6.11, 0.85, 31.27], [-6.06, 2.55, 29.89], [-7.48, 1.62, 27.66], [-8.96, 0.91, 40.69], [-8.96, 2.58, 39.78], [-10.4, 1.71, 37.43], [-8.96, 0.86, 36.14], [-8.96, 2.56, 34.82], [-10.39, 1.68, 32.57], [-8.96, 0.82, 31.23], [-8.96, 2.51, 29.9], [-10.44, 1.63, 27.66], [-7.53, 3.45, 40.69], [-7.53, 0.04, 39.78], [-8.96, 4.25, 37.43], [-7.53, 3.4, 36.14], [-7.53, 0.02, 34.82], [-8.96, 4.21, 32.57], [-7.52, 3.36, 31.23], [-7.51, -0.03, 29.89], [-8.96, 4.19, 27.72], [-11.84, 0.91, 40.69], [-11.84, 2.58, 39.78], [-13.27, 1.71, 37.43], [-11.84, 0.86, 36.14], [-11.84, 2.56, 34.82], [-13.26, 1.68, 32.6], [-11.81, 0.85, 31.27], [-11.87, 2.55, 29.89], [-13.39, 1.56, 27.72], [-10.4, 3.45, 40.69], [-10.4, 0.04, 39.78], [-11.84, 4.25, 37.43], [-10.4, 3.4, 36.14], [-10.4, 0.02, 34.82], [-11.82, 4.21, 32.59], [-10.4, 3.36, 31.24], [-10.42, -0.03, 29.9], [-12.06, 4.22, 27.64], [-0.34, 0.91, 40.69], [-0.34, 2.58, 39.78], [-1.78, 1.71, 37.43], [-0.34, 0.86, 36.14], [-0.34, 2.56, 34.82], [-1.78, 1.68, 32.62], [-0.34, 0.85, 31.32], [-0.39, 2.5, 29.94], [-1.78, 1.87, 27.05], [-13.28, 3.45, 40.69], [-13.28, 0.04, 39.78], [-0.34, 4.25, 37.43], [-13.27, 3.4, 36.14], [-13.27, 0.02, 34.82], [-0.33, 4.22, 32.62], [-13.28, 3.35, 31.29], [-13.26, -0.01, 30.05], [-0.4, 4.24, 27.99], [-3.22, 0.91, 40.69], [-3.22, 2.58, 39.78], [-4.65, 1.71, 37.43], [-3.21, 0.86, 36.14], [-3.21, 2.56, 34.82], [-4.67, 1.68, 32.6], [-3.22, 0.85, 31.32], [-3.16, 2.5, 29.94], [-4.55, 1.56, 27.73], [-1.78, 3.45, 40.69], [-1.78, 0.04, 39.78], [-3.21, 4.25, 37.43], [-1.78, 3.4, 36.14], [-1.78, 0.02, 34.82], [-3.22, 4.22, 32.62], [-1.78, 3.39, 31.32], [-1.78, 0.07, 30.01], [-3.16, 4.24, 27.98], [-4.65, 3.45, 40.69], [-4.65, 0.04, 39.78], [-6.09, 4.25, 37.43], [-4.65, 3.4, 36.14], [-4.65, 0.02, 34.82], [-6.1, 4.21, 32.59], [-4.64, 3.35, 31.29], [-4.67, -0.01, 30.05], [-5.88, 4.22, 27.64]], "largest_force_eV_per_A": 0.054}, "notes_on_the_results": {"warnings": ["The joined cell has rearranged, moving an atom of O in ZrO₂ by 1.3 Å, and another search could end elsewhere."]}, "run_times": ["structure search with the learned potential PET-MAD and D3 (222 atoms): 881 s on 16 vCPUs (AMD EPYC).", "r²SCAN+rVV10 potentials and edges of a bulk crystal in our DFT code (3 atoms): 3 s on 16 vCPUs (AMD EPYC).", "HSE06 band edges of a bulk crystal in our DFT code (3 atoms): 7 s on 16 vCPUs (Intel Xeon).", "r²SCAN+rVV10 relaxation of a slab in our DFT code, 4 runs (90 to 222 atoms): 181 to 3,710 s each on 16 vCPUs (AMD EPYC).", "r²SCAN+rVV10 single point of a slab in our DFT code, 3 runs (90 to 222 atoms): 94 to 421 s each on 16 vCPUs (AMD EPYC)."]}